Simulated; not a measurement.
{"formula": "In6IrCl10", "space_group": "P-1", "property": "Bader charges", "method": {"name": "r²SCAN+rVV10, with Bader's analysis of the density", "program": "our DFT code", "known_error": "In our tests on over 100 crystals, our DFT code's and VASP's mean charges of an element differed by 0.01 e in the median, and by about 0.3 e at most, in perchlorates, where our DFT code's match a calculation with all the electrons."}, "notes": ["Sites are numbered by element in the order of the structure's list, and are given only where an element's atoms differ by 0.05 e or more.", "A Bader charge is not an oxidation state: in a salt it's usually smaller, and in an alloy it also counts how the atoms share the space.", "Our own script averages the atoms' charges, and gives any maximum of the density on a bond between two like atoms of a non-metal or metalloid to those atoms.", "Electrons between the atoms, as in an electride, count as an atom's unless the density has a maximum there.", "The values leave out spin–orbit coupling."], "caution": "The crystal's structure or ground state is in some doubt; see the notes after the results.", "structure": {"cell": {"a": 7.054, "b": 8.267, "c": 8.755, "alpha": 97.56, "beta": 108.05, "gamma": 99.52}, "sites": [["In", "2i", 0.0533, 0.0212, 0.3093], ["In", "2i", 0.1062, 0.718, 0.9885], ["In", "2i", 0.3855, 0.1549, 0.1386], ["Ir", "1a", 0, 0, 0], ["Cl", "2i", 0.0459, 0.7997, 0.4812], ["Cl", "2i", 0.1969, 0.5321, 0.1909], ["Cl", "2i", 0.3226, 0.6102, 0.8206], ["Cl", "2i", 0.4251, 0.2027, 0.4443], ["Cl", "2i", 0.4238, 0.0858, 0.8279]], "relaxed_in": "r²SCAN+rVV10", "starting_structure": "a guess, made by putting other elements into another crystal's structure, and relaxing or resizing it with learned potentials"}, "values": {"mean_charges_e": {"In": 1.21, "Ir": -1.18, "Cl": -0.61}, "charges_of_unlike_sites_e": {"In1": 1.19, "In2": 1.13, "In3": 1.32, "Cl1": -0.59, "Cl2": -0.62, "Cl3": -0.58, "Cl4": -0.62, "Cl5": -0.64}, "mean_basin_volumes_Å3": {"In": 19.1, "Ir": 26.2, "Cl": 31.4}}, "ground_state": {"method": "r²SCAN+rVV10", "program": "our DFT code", "energy_above_hull_meV_per_atom": 43, "magnetic_order": "none"}, "notes_on_the_results": {"notes": ["The basins leave out 3% of the cell, where the density is under 0.001 electrons per bohr³.", "The remaining notes are on the crystal's structure and ground state.", "The ground state's Fermi level lies about 0.3 eV below a gap of about 2.1 eV, with 1 hole between them for every 17 atoms.", "In our runs, under 1% of the halogen-rich crystals that began from a measured structure were metals without moments. So the real crystal may distort, split its valences or take moments, and have a gap, though HSE06 seldom opened one in such a metal's own structure."]}, "run_times": {"this_property": ["Our DFT code, r²SCAN+rVV10 single point with Bader charges (17 atoms, 210 k-points): 52 s on 16 vCPUs (Intel Xeon)."]}}